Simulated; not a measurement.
{"material": "amorphous Si₄₉Al₄₅Ti₆ oxynitride with 36% N", "family": "silicate, aluminate and oxynitride glasses", "design": {"Al": 45, "Mg": 0, "Sr": 0, "La": 0, "Y": 0, "Sc": 0, "Ta": 0, "Ti": 6, "nitrogen": 36}, "nominal_atomic_percent": {"Si": 19.57, "Al": 17.97, "Ti": 2.4, "O": 38.44, "N": 21.62}, "method": "One small cell of this glass, which a learned potential quenched from the melt. r²SCAN in the DFT code relaxed the atoms without spin, in a cell whose volume the potential had set, and HSE06 was run on the result. A gap lies between a cell's highest filled and lowest empty levels at Γ, so tail and defect states count. The formation energy is from the elements' crystals and O₂ and N₂ molecules, with no correction. The quench is many orders of magnitude faster than any real melt's, and the glass has no hydrogen or pores, so a deposited film may be denser or lighter. This composition may crystallise, unmix or lose nitrogen when it is really melted.", "check_against_measurements": "None of these values has been checked against measurements.", "atoms_in_the_cell": {"Al": 15, "N": 17, "O": 31, "Si": 15, "Ti": 2}, "shows_crystalline_order": false, "formation_energy_ev_per_atom": -2.3, "r2scan_gap_ev": 2.174, "hse06_gap_ev": 3.289, "relaxation": {"converged": true, "steps": 6, "energy_change_ev": -0.163, "largest_force_left_ev_per_angstrom": 0.033}, "structure_from_the_learned_potential": {"cubic_cell_side_angstrom": 9.859, "positions_angstrom": {"Al": [[7.786, 9.67, 7.077], [6.168, 9.33, 2.339], [0.262, 9.42, 9.119], [3.496, 7.423, 1.038], [2.669, 3.818, 4.833], [5.333, 8.436, 9.275], [0.076, 7.54, 6.93], [9.602, 3.525, 1.613], [8.471, 0.725, 1.992], [7.472, 8.331, 4.542], [1.403, 8.929, 4.065], [1.097, 5.92, 2.902], [8.082, 2.641, 5.941], [2.629, 8.201, 6.819], [5.9, 1.43, 4.981]], "N": [[2.496, 4.935, 8.806], [9.4, 4.949, 2.719], [3.462, 6.516, 6.678], [3.049, 9.731, 3.684], [7.428, 3.07, 7.639], [6.276, 9.795, 8.127], [8.005, 9.092, 2.962], [4.915, 2.286, 3.377], [5.003, 1.946, 6.679], [4.0, 9.273, 6.274], [3.516, 1.332, 1.391], [3.946, 9.761, 8.904], [5.827, 9.466, 4.215], [8.169, 6.849, 1.377], [4.391, 4.638, 4.682], [2.06, 2.487, 3.763], [6.761, 0.948, 1.242]], "O": [[6.552, 4.633, 2.704], [8.77, 0.54, 8.368], [4.126, 6.896, 9.285], [0.312, 0.372, 4.268], [2.163, 3.797, 6.454], [5.112, 8.308, 1.316], [9.412, 2.063, 2.617], [2.13, 5.537, 4.298], [1.368, 7.982, 5.522], [8.388, 8.281, 6.138], [8.229, 5.271, 9.067], [0.17, 3.549, 8.11], [6.593, 7.272, 9.006], [1.386, 0.853, 9.525], [4.059, 4.041, 1.076], [9.135, 7.741, 8.761], [8.497, 2.923, 0.281], [1.347, 3.706, 1.057], [7.535, 6.658, 4.03], [9.613, 2.802, 5.204], [0.565, 7.689, 2.907], [2.375, 8.706, 0.948], [5.608, 2.525, 9.273], [6.767, 3.149, 4.847], [7.536, 0.957, 5.756], [5.087, 4.66, 7.845], [9.412, 9.375, 0.98], [1.265, 8.599, 7.852], [0.473, 5.855, 7.034], [4.077, 7.389, 4.185], [2.44, 6.02, 1.568]], "Si": [[5.63, 3.865, 3.88], [7.877, 5.706, 2.76], [2.769, 0.275, 0.217], [4.685, 0.423, 7.464], [8.012, 6.798, 9.51], [1.315, 4.578, 7.557], [3.603, 6.093, 5.035], [8.569, 3.762, 8.71], [9.056, 8.137, 2.033], [4.241, 8.978, 4.625], [3.861, 5.723, 8.109], [0.467, 1.945, 4.063], [3.268, 1.46, 3.11], [5.666, 3.152, 7.714], [2.586, 4.586, 0.614]], "Ti": [[4.972, 2.432, 1.28], [7.174, 1.311, 9.277]]}}, "structure_relaxed_by_dft": {"cubic_cell_side_angstrom": 9.859, "positions_angstrom": {"Al": [[7.815, 9.684, 7.089], [6.187, 9.298, 2.338], [0.274, 9.423, 9.114], [3.509, 7.395, 1.054], [2.649, 3.827, 4.831], [5.336, 8.428, 9.284], [0.098, 7.54, 6.943], [9.582, 3.537, 1.59], [8.487, 0.724, 1.989], [7.505, 8.347, 4.56], [1.424, 8.944, 4.079], [1.091, 5.911, 2.912], [8.083, 2.666, 5.931], [2.652, 8.215, 6.854], [5.906, 1.429, 5.009]], "N": [[2.449, 4.955, 8.799], [9.385, 4.95, 2.717], [3.457, 6.515, 6.685], [3.073, 9.76, 3.716], [7.409, 3.096, 7.623], [6.297, 9.829, 8.127], [8.029, 9.102, 2.979], [4.913, 2.287, 3.357], [4.982, 1.94, 6.673], [4.041, 9.246, 6.28], [3.503, 1.32, 1.391], [3.94, 9.721, 8.902], [5.845, 9.452, 4.218], [8.149, 6.878, 1.376], [4.378, 4.635, 4.673], [2.06, 2.507, 3.741], [6.765, 0.896, 1.231]], "O": [[6.548, 4.646, 2.716], [8.787, 0.547, 8.38], [4.118, 6.894, 9.284], [0.339, 0.392, 4.249], [2.147, 3.78, 6.449], [5.124, 8.276, 1.325], [9.396, 2.084, 2.612], [2.112, 5.558, 4.325], [1.393, 8.017, 5.541], [8.411, 8.306, 6.146], [8.253, 5.289, 9.086], [0.157, 3.55, 8.108], [6.597, 7.287, 8.983], [1.404, 0.855, 9.541], [4.033, 4.009, 0.999], [9.131, 7.758, 8.752], [8.474, 2.942, 0.27], [1.336, 3.68, 1.053], [7.538, 6.67, 4.031], [9.602, 2.84, 5.174], [0.573, 7.689, 2.917], [2.403, 8.696, 0.969], [5.597, 2.453, 9.265], [6.746, 3.14, 4.84], [7.548, 0.973, 5.763], [5.044, 4.626, 7.869], [9.45, 9.367, 0.993], [1.29, 8.582, 7.885], [0.461, 5.854, 7.004], [4.059, 7.389, 4.188], [2.444, 5.99, 1.574]], "Si": [[5.615, 3.865, 3.868], [7.866, 5.72, 2.756], [2.774, 0.24, 0.204], [4.685, 0.418, 7.469], [8.013, 6.824, 9.501], [1.289, 4.578, 7.536], [3.599, 6.094, 5.047], [8.551, 3.78, 8.701], [9.063, 8.141, 2.041], [4.265, 8.974, 4.63], [3.835, 5.718, 8.114], [0.47, 1.968, 4.051], [3.286, 1.484, 3.123], [5.652, 3.136, 7.718], [2.55, 4.57, 0.589]], "Ti": [[4.933, 2.411, 1.245], [7.172, 1.274, 9.279]]}}, "run_times": ["a learned potential's quench at 7 K/ps in LAMMPS, 4 melts to a run, 4 runs (398 to 401 atoms): 5,372 to 5,714 s each on 4 vCPUs (AMD EPYC).", "a learned potential's quench of 6 small cells in LAMMPS (80 atoms): 201 s on 4 vCPUs (AMD EPYC).", "r²SCAN relaxation, 6 runs (78 to 80 atoms): 27 to 66 s each on 16 vCPUs (Intel Xeon).", "r²SCAN single point, 6 runs (78 to 80 atoms): 7 to 15 s each on 16 vCPUs (AMD EPYC, Intel Xeon).", "HSE06 single point, 6 runs (78 to 80 atoms): 14 to 33 s each on 16 vCPUs (Intel Xeon)."]}